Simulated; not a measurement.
{"material": "amorphous Ge₃₈Te₆₂", "family": "chalcogenide glasses", "design": {"Ge": 38, "As": 0, "Sb": 0, "Si": 0, "Ga": 0, "chalcogens": {"Te": 100}}, "nominal_atomic_percent": {"Ge": 38, "Te": 62.0}, "method": "One small cell of this glass, which a learned potential quenched from the melt. r²SCAN-D3 in the DFT code relaxed the atoms without spin, in a cell whose volume the potential had set, and HSE06 was run on the result. A gap lies between a cell's highest filled and lowest empty levels at Γ. The gap without tail states leaves about four orbitals per hundred atoms out of each band. The formation energy is from the elements' crystals, with no correction. The quench is many orders of magnitude faster than any real melt's, and the glass has no hydrogen or pores, so a deposited film may be denser or lighter. This composition may crystallise or unmix when it is really melted. In tests r²SCAN-D3 lowered the potential's resting cells by 20 to 75 meV/atom, so the potential's structures are approximate.", "check_against_measurements": "None of these values has been checked against measurements.", "atoms_in_the_cell": {"Ge": 30, "Te": 49}, "shows_crystalline_order": false, "formation_energy_ev_per_atom": 0.049, "r2scan_gap_ev": 0.565, "r2scan_gap_without_tail_states_ev": 0.856, "hse06_gap_ev": 0.79, "hse06_gap_without_tail_states_ev": 1.139, "relaxation": {"converged": true, "steps": 24, "energy_change_ev": -2.975, "largest_force_left_ev_per_angstrom": 0.058}, "structure_from_the_learned_potential": {"cubic_cell_side_angstrom": 13.744, "positions_angstrom": {"Ge": [[4.469, 9.821, 2.621], [5.221, 1.232, 6.825], [7.893, 11.22, 0.776], [3.165, 4.533, 6.266], [11.426, 12.145, 13.714], [7.946, 5.077, 11.096], [7.916, 3.612, 4.664], [10.023, 4.356, 3.467], [9.52, 7.559, 9.17], [0.985, 13.105, 12.586], [12.338, 5.257, 9.452], [5.718, 9.069, 12.117], [8.507, 13.22, 8.628], [9.95, 0.36, 3.074], [2.562, 10.349, 10.629], [2.471, 2.49, 0.42], [4.512, 6.799, 11.934], [12.047, 12.357, 6.688], [3.799, 8.397, 6.699], [8.461, 7.355, 5.056], [11.149, 9.617, 2.602], [11.623, 0.653, 10.259], [13.727, 8.481, 6.171], [0.912, 4.931, 12.645], [4.647, 12.696, 13.244], [0.976, 8.491, 3.9], [0.731, 2.058, 6.849], [11.434, 10.676, 10.875], [13.721, 6.175, 7.282], [3.018, 11.908, 5.46]], "Te": [[7.545, 8.076, 7.378], [1.893, 7.219, 11.892], [8.405, 7.601, 11.624], [1.999, 0.036, 1.187], [7.056, 3.102, 7.114], [5.314, 10.316, 5.256], [11.652, 2.431, 2.915], [12.092, 8.306, 9.631], [6.588, 5.782, 4.029], [12.978, 12.276, 9.208], [9.648, 4.864, 8.972], [5.079, 6.069, 0.621], [2.415, 6.113, 8.343], [10.221, 9.629, 0.034], [11.519, 9.845, 5.931], [10.818, 6.175, 5.194], [1.073, 4.422, 1.459], [4.876, 9.477, 9.509], [0.528, 4.28, 5.353], [8.629, 9.647, 3.712], [9.587, 5.648, 1.197], [5.901, 12.966, 8.345], [4.157, 0.578, 4.537], [8.633, 3.661, 13.268], [9.812, 13.715, 6.398], [1.827, 10.885, 3.177], [0.054, 10.672, 12.767], [9.162, 13.703, 0.459], [7.391, 1.49, 3.317], [2.257, 2.95, 11.609], [9.03, 1.095, 10.587], [5.978, 1.441, 12.764], [1.683, 10.038, 7.409], [9.057, 10.814, 9.451], [2.89, 13.097, 10.746], [12.513, 2.526, 8.561], [12.66, 1.044, 12.657], [5.472, 5.024, 10.237], [12.2, 12.122, 2.581], [12.142, 4.879, 12.105], [4.944, 2.695, 1.204], [6.581, 8.438, 1.155], [5.663, 12.261, 2.094], [3.164, 7.138, 4.174], [3.093, 2.267, 8.087], [3.426, 10.1, 13.297], [13.03, 7.649, 2.149], [6.862, 11.605, 12.011], [0.254, 13.662, 5.389]]}}, "structure_relaxed_by_dft": {"cubic_cell_side_angstrom": 13.744, "positions_angstrom": {"Ge": [[4.86, 9.926, 2.992], [5.09, 1.579, 6.549], [8.07, 10.84, 1.073], [3.451, 4.958, 5.796], [11.364, 11.54, 0.392], [7.826, 5.028, 11.719], [7.855, 3.621, 4.38], [10.199, 4.046, 3.775], [8.908, 6.985, 9.178], [0.613, 13.306, 12.488], [12.035, 5.397, 9.359], [5.525, 9.056, 12.165], [8.353, 13.104, 8.148], [9.588, 13.689, 3.266], [2.384, 10.574, 10.586], [2.394, 2.579, 0.167], [4.294, 6.823, 12.068], [12.178, 12.628, 6.609], [4.222, 8.836, 7.206], [8.542, 7.181, 5.09], [11.301, 9.28, 2.923], [11.68, 0.583, 10.064], [0.354, 8.625, 6.453], [0.805, 5.133, 12.405], [5.283, 12.388, 13.31], [1.373, 8.585, 4.229], [0.915, 2.304, 6.928], [10.345, 10.461, 10.232], [0.539, 6.322, 7.781], [3.565, 12.062, 5.644]], "Te": [[7.115, 7.174, 7.284], [1.792, 7.362, 11.423], [8.142, 7.62, 11.639], [1.715, 0.193, 1.014], [7.101, 3.212, 6.845], [6.073, 10.734, 5.31], [11.56, 1.852, 3.546], [11.267, 8.088, 8.913], [6.876, 5.867, 3.556], [12.495, 11.942, 9.19], [9.322, 4.384, 9.537], [4.126, 6.564, 0.935], [3.185, 6.318, 8.182], [10.439, 9.121, 0.317], [11.905, 10.02, 5.931], [10.852, 5.908, 5.503], [1.264, 4.709, 1.243], [4.875, 10.141, 9.628], [0.693, 4.671, 5.549], [8.768, 9.649, 4.119], [10.406, 5.268, 1.411], [5.746, 13.463, 8.244], [3.883, 0.874, 4.368], [8.484, 3.692, 0.158], [9.858, 0.32, 6.234], [2.257, 10.994, 3.483], [13.328, 10.926, 12.553], [9.384, 13.266, 0.281], [7.32, 1.525, 3.043], [1.883, 2.948, 11.377], [9.096, 0.562, 10.35], [5.485, 1.108, 12.325], [1.91, 10.336, 7.564], [8.568, 10.536, 8.253], [2.171, 13.396, 10.444], [12.491, 2.57, 8.442], [12.355, 1.215, 12.472], [5.398, 4.801, 10.744], [12.297, 11.74, 2.82], [12.019, 5.323, 12.022], [4.928, 2.663, 0.714], [6.559, 8.1, 0.905], [5.814, 12.398, 2.09], [3.574, 7.22, 4.251], [3.229, 2.46, 8.163], [3.419, 10.515, 13.237], [13.446, 7.72, 2.451], [7.343, 11.14, 12.155], [0.744, 0.034, 5.587]]}}, "run_times": ["a learned potential's quench at 0.5 K/ps in LAMMPS, 4 melts to a run, 4 runs (400 atoms): 4,175 to 5,185 s each on 4 vCPUs (AMD EPYC, Intel Xeon).", "a learned potential's quench of 6 small cells in LAMMPS (79 atoms): 193 s on 4 vCPUs (AMD EPYC).", "r²SCAN-D3 relaxation, 6 runs (79 atoms): 114 to 786 s each on 16 vCPUs (AMD EPYC, Intel Xeon).", "r²SCAN-D3 single point, 6 runs (79 atoms): 8 to 24 s each on 16 vCPUs (AMD EPYC, Intel Xeon).", "HSE06 single point, 6 runs (79 atoms): 24 to 66 s each on 16 vCPUs (AMD EPYC, Intel Xeon)."]}